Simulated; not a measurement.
{"formula": "Rb3AuPo", "space_group": "P6_3/m", "property": "plasma frequency and Fermi velocity", "method": {"name": "r²SCAN+rVV10", "program": "The DFT code and BoltzTraP2 26.3.1", "known_error": "In our tests on 28 metals, its plasma frequencies missed the measured ones by 13% in the median and were mostly too high, most of all in the magnets Fe and FeSn, at 1.7 and 2.6 times the measured."}, "notes": ["The remaining notes are on the crystal's structure and ground state.", "Nearly all the compounds of Po from which the hull is built are copies of like elements' compounds, so a missing competing phase is likelier than usual."], "caution": "Some of these results are doubtful; see the notes after them.", "values": {"plasma_frequency_eV": null, "rms_fermi_velocity_1e5_m_per_s": null, "resistivity_times_mean_free_path_1e-16_ohm_m2": null}, "structure": {"cell": {"a": 9.648, "c": 5.344}, "sites": [["Rb", "6h", 0.3764, 0.0814, 0.25], ["Au", "2a", 0, 0, 0.25], ["Po", "2c", "1/3", "2/3", 0.25]], "relaxed_in": "r²SCAN+rVV10", "starting_structure": "a guess, made by putting other elements into another crystal's structure, with its cell estimated from like compounds, by learned potentials and a fit to DFT's volumes"}, "ground_state": {"method": "r²SCAN+rVV10", "program": "dft", "energy_above_hull_meV_per_atom": 16, "magnetic_order": "none"}, "notes_on_the_results": {"notes": ["The sums over the Fermi surface are at 300 K, without spin–orbit coupling. The plasma frequency is Drude's, unscreened. All electrons are taken to have one mean free path λ, which isn't calculated. Correlations that make electrons heavier are left out. The figures below failed a check, so they are only a guide, and aren't given as values.", "The plasma frequency is 0.78 eV in the ab plane and 3.40 along c, with a root mean square of 2.06. The root-mean-square velocity is 6.07 × 10⁵ m/s. On their own k-mesh, these sums have 0.19 states per eV and atom at the Fermi level.", "The resistivity times λ is 307 × 10⁻¹⁶ Ω m² in the ab plane and 33.6 along c, with a harmonic mean of 82.7.", "These figures aren't settled: between the two densest k-meshes that were used, the lowest, the middle and the highest plasma frequency differ by 0.01, 0.07 and 0.27 eV, and their root mean square by 8%.", "These figures fail our check of the slopes at some points, where the interpolated ones are about 8% too shallow.", "The remaining notes are on the crystal's structure and ground state.", "The crystal's relaxation began in space group P2_1/m with 10 atoms in the primitive cell, and ended within 0.03 Å of the higher symmetry of space group P6_3/m."]}, "run_times": {"this_property": ["r²SCAN+rVV10 single point with band energies, 26 runs (10 atoms, 120 k-points): from 24 s (bands at 144 k-points) to 5.2 min (bands at 1,768 k-points) on 16 vCPUs, summing to 62 min.", "BoltzTraP2, band interpolation and Boltzmann transport, 5 runs (10 atoms, 3 bands): from 2 s (56 irreducible k-points) to 39 s (2,756 irreducible k-points) on 4 vCPUs (AMD EPYC), summing to 52 s.", "BoltzTraP2, band interpolation and Boltzmann transport, 2 runs (10 atoms, 3 bands): 2.2 min (7,710 irreducible k-points) and 13 min (15,910 irreducible k-points) on 32 vCPUs (Intel Xeon).", "Together these used 25 vCPU-hours."]}}